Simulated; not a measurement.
{"formula": "Li2ThS3", "space_group": "C2/m", "property": "orbital make-up of the electronic states", "method": {"name": "r²SCAN, with Löwdin's projections of the states", "program": "our DFT code", "known_error": "In our tests on 61 crystals, our DFT code and VASP agreed within 0.05 eV on a centre and 1 point on a share nine times in ten, but another choice of orbitals often changes a share by 10 to 60% of itself, and typically moves a centre by 0.1 eV, or by 0.3 for an early metal's d and 0.7 for a metal's p."}, "notes": ["Our DFT code projects the states on free atoms' orbitals, made orthogonal by Löwdin's method, and our own script averages over energy, so counts and shares are approximate.", "A shell's centre is the mean energy of the middle 80% of its filled states, over all its element's atoms, and its marks are the means around their 10% and 90% points. Its count includes its share of the bonds, so a formally empty shell has one too.", "Energies are from the valence-band top, and states are counted down to −12 eV, or −17 for Th 6d and S 3p. A shell may have gaps between its marks, so its centre is a mean and needn't be a level. Weight in a distant band can pull a mark far out, and the centre too.", "The shares of the highest filled and the lowest empty state are means over any states that are degenerate with them. Those within 0.3 eV can differ, since a flatter band nearby can outweigh that state.", "In reality the 5f states of Th are much changed by spin–orbit coupling and by correlation, which are left out, so their figures are only a rough guide.", "The rest of the states lies in shells that aren't named, such as most elements' outer s, or in no orbital, as between the atoms. Most metals' empty p shells aren't projected on, so their neighbours' counts and shares take in part of that weight.", "The d shell of Th is wide enough to take in part of the neighbours' states, so its weight in the filled states can be too high.", "The f shell of Th is empty in the free atom, so its count is mixed in from other states, and its weight in the filled states depends much on the projection.", "r²SCAN puts the empty f levels of Th too low, so their share of the lowest empty states can be too high.", "These states are calculated without spin–orbit coupling, which would split Th 5f and Th 6d.", "The remaining notes are on the crystal's structure and ground state.", "The gap in r²SCAN is typically 20 to 30% too narrow, by our tests."], "structure": {"cell": {"a": 6.934, "b": 11.975, "c": 6.598, "beta": 110.56}, "sites": [["Li", "2a", 0, 0, 0], ["Li", "2d", 0, 0.5, 0.5], ["Li", "4g", 0, 0.3381, 0], ["Th", "4h", 0, 0.167, 0.5], ["S", "4i", 0.2462, 0, 0.756], ["S", "8j", 0.2471, 0.1685, 0.2485]], "relaxed_in": "r²SCAN", "starting_structure": "a guess, made by putting other elements into another crystal's structure, and relaxing or resizing it with learned potentials"}, "values": {"filled_shells": {"Th 6d": {"electrons_per_atom": 2.3, "centre_eV": null, "lower_mark_eV": null, "upper_mark_eV": -0.9}, "Th 5f": {"electrons_per_atom": 0.7, "centre_eV": -0.9, "lower_mark_eV": -4.4, "upper_mark_eV": -0.2}, "S 3p": {"electrons_per_atom": 4.8, "centre_eV": -1.35, "lower_mark_eV": -2.7, "upper_mark_eV": -0.3}}, "shares_within_0.3_eV_of_the_valence_band_top_percent": {"S 3p": 89, "Th 5f": 6, "Th 6d": 2, "the rest": 3}, "shares_within_0.3_eV_of_the_conduction_band_bottom_percent": {"Th 6d": 64, "Th 5f": 15, "S 3p": 10, "the rest": 10}, "shares_of_the_highest_filled_state_percent": {"S 3p": 92, "Th 5f": 4, "the rest": 4}, "shares_of_the_lowest_empty_state_percent": {"Th 6d": 73, "S 3p": 10, "Th 5f": 6, "the rest": 11}}, "ground_state": {"method": "r²SCAN", "program": "our DFT code", "energy_above_hull_meV_per_atom": 38, "magnetic_order": "none"}, "notes_on_the_results": {"notes": ["Part of Th 6d lies far down, among the s bands, which pull its lower mark down to −11.2 eV, and can pull its centre too, which comes out at −3.26 eV, so neither is given as a value."]}, "run_times": {"this_property": ["Our DFT code, r²SCAN single point with density of states (12 atoms, 100 k-points, 900-point k-mesh for the density of states): 43 s on 16 vCPUs (Intel Xeon)."]}}